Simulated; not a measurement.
{"formula": "LaBiGeO5", "space_group": "Pbca", "property": "orbital make-up of the electronic states", "method": {"name": "r²SCAN, with Löwdin's projections of the states", "program": "our DFT code", "known_error": "In our tests on 61 crystals, our DFT code and VASP agreed within 0.05 eV on a centre and 1 point on a share nine times in ten, but another choice of orbitals often changes a share by 10 to 60% of itself, and typically moves a centre by 0.1 eV, or by 0.3 for an early metal's d and 0.7 for a metal's p."}, "notes": ["Our DFT code projects the states on free atoms' orbitals, made orthogonal by Löwdin's method, and our own script averages over energy, so counts and shares are approximate.", "A shell's centre is the mean energy of the middle 80% of its filled states, over all its element's atoms, and its marks are the means around their 10% and 90% points. Its count includes its share of the bonds, so a formally empty shell has one too.", "What a shell has below the lowest energy that is counted, as in the 2s bands of N, O and F, is left out, so its count can be short.", "Energies are from the valence-band top, and states are counted down to −12 eV, or −17 for Bi 6s and Ge 4s. A shell may have gaps between its marks, so its centre is a mean and needn't be a level. Weight in a distant band can pull a mark far out, and the centre too.", "The shares of the highest filled and the lowest empty state are means over any states that are degenerate with them. Those within 0.3 eV can differ, since a flatter band nearby can outweigh that state.", "The rest of the states lies in shells that aren't named, such as most elements' outer s, or in no orbital, as between the atoms. Most metals' empty p shells aren't projected on, so their neighbours' counts and shares take in part of that weight.", "The d shell of La is wide enough to take in part of the neighbours' states, so its weight in the filled states can be too high.", "The f shell of La is empty in the free atom, so its count is mixed in from other states, and its weight in the filled states depends much on the projection.", "These states are calculated without spin–orbit coupling, which would split Bi 6p.", "The remaining notes are on the crystal's structure and ground state.", "With spin–orbit coupling a gap in r²SCAN is usually too narrow, so it needn't be nearer the real one than the gap without."], "caution": "The crystal's structure or ground state is in some doubt; see the notes after the results.", "structure": {"cell": {"a": 5.542, "b": 15.465, "c": 11.601}, "sites": [["La", "8c", 0.0102, 0.0531, 0.1402], ["Bi", "8c", 0.0526, 0.7406, 0.1539], ["Ge", "8c", 0.0111, 0.1016, 0.5926], ["O", "8c", 0.0636, 0.1986, 0.671], ["O", "8c", 0.1216, 0.5233, 0.8196], ["O", "8c", 0.1726, 0.6307, 0.0256], ["O", "8c", 0.2006, 0.5704, 0.5436], ["O", "8c", 0.2435, 0.1569, 0.2628]], "relaxed_in": "r²SCAN", "starting_structure": "a guess, made by putting other elements into another crystal's structure, and relaxing or resizing it with learned potentials"}, "values": {"filled_shells": {"La 5d": {"electrons_per_atom": 1.1, "centre_eV": -2.31, "lower_mark_eV": -4.5, "upper_mark_eV": -0.9}, "La 4f": {"electrons_per_atom": 0.2, "centre_eV": -1.39, "lower_mark_eV": -3.7, "upper_mark_eV": -0.4}, "Bi 6s": {"electrons_per_atom": 1.7, "centre_eV": -7.7, "lower_mark_eV": -9.3, "upper_mark_eV": -0.6}, "Bi 6p": {"electrons_per_atom": 1.4, "centre_eV": -2.95, "lower_mark_eV": -4.7, "upper_mark_eV": -0.7}, "Ge 4s": {"electrons_per_atom": 0.5, "centre_eV": -6.3, "lower_mark_eV": -8.6, "upper_mark_eV": -5.4}, "Ge 4p": {"electrons_per_atom": 1.0, "centre_eV": -3.45, "lower_mark_eV": -4.3, "upper_mark_eV": -2.0}, "O 2p": {"electrons_per_atom": 4.9, "centre_eV": -1.83, "lower_mark_eV": -4.6, "upper_mark_eV": -0.4}}, "shares_within_0.3_eV_of_the_valence_band_top_percent": {"O 2p": 80, "Bi 6s": 10, "Bi 6p": 5, "La 5d": 1, "La 4f": 1, "the rest": 3}, "shares_within_0.3_eV_of_the_conduction_band_bottom_percent": {"Bi 6p": 52, "O 2p": 12, "Ge 4s": 5, "La 5d": 2, "La 4f": 1, "Ge 4p": 1, "Bi 6s": 1, "the rest": 27}, "shares_of_the_highest_filled_state_percent": {"O 2p": 78, "Bi 6s": 12, "Bi 6p": 5, "La 4f": 1, "La 5d": 1, "the rest": 2}, "shares_of_the_lowest_empty_state_percent": {"Bi 6p": 51, "O 2p": 10, "Ge 4s": 5, "La 5d": 1, "Ge 4p": 1, "La 4f": 1, "the rest": 32}}, "ground_state": {"method": "r²SCAN", "program": "our DFT code", "energy_above_hull_meV_per_atom": 0, "magnetic_order": "none"}, "notes_on_the_results": {"notes": ["The remaining notes are on the crystal's structure and ground state.", "The ground state's band edges weren't searched for again with spin–orbit coupling, so its gap with that may be too wide.", "Without spin–orbit coupling, a wide gap in r²SCAN of an oxide of Bi is typically within about 10% of the measured edge of absorption."]}, "run_times": {"this_property": ["Our DFT code, r²SCAN single point with density of states (64 atoms, 45 k-points, 200-point k-mesh for the density of states): 8.1 min on 16 vCPUs (Intel Xeon)."]}}